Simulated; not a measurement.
{"series": "Adsorption of ammonia and the methylamines on a free monolayer of MoS₂", "what_changes": "the number of methyl groups", "about": "These values are gathered from the members' own records, and the series may have further members that aren't given here. A pair of members is compared in the methods that have both. The methods disagree on it if two put it in opposite orders, each by more than any stated margin, and it's otherwise too close to tell if one is within that margin. Signs are counted likewise. A percentage is null where the mean size is within the margin. Agreement between methods doesn't show that they're right.", "quantities": [{"quantity": "adsorption energy, in eV", "methods_and_checks": ["Plane-wave PAW DFT, with one adsorbate in a periodic slab's cell. A learned potential proposed the poses, r²SCAN+rVV10 relaxed the best, and the other functionals took its lowest structure, which they relaxed again on metals and left as it was elsewhere, so another form may be lower in them. Each value is for the lowest structure found in which the adsorbate stays whole, counted from the clean slab and the free adsorbate, and is negative for binding. A member that reacted in every start, or in effect in its lowest structure, is missing. Reactions weren't searched for and no barrier was calculated, so a member with no remark on a lower product may be only metastable too. Members can also differ in their cell, as each one's coverage shows, and unlike surfaces in their slab's thickness and in how fully they're ended."], "members": [{"member": "NH3", "note": "0.7 per nm²; no bond to the surface; its class is unchecked against measurements", "r²SCAN+rVV10": -0.17, "rev-vdW-DF2": -0.17, "RPBE-D3": -0.15, "HSE06-D3": -0.19, "ωB97M-V": -0.18}, {"member": "HNMe2", "note": "0.7 per nm²; no bond to the surface; its class is unchecked against measurements", "r²SCAN+rVV10": -0.39, "rev-vdW-DF2": -0.39, "RPBE-D3": -0.39, "HSE06-D3": -0.46, "ωB97M-V": -0.43}, {"member": "NMe3", "note": "0.7 per nm²; no bond to the surface; its class is unchecked against measurements", "r²SCAN+rVV10": -0.48, "rev-vdW-DF2": -0.47, "RPBE-D3": -0.48, "HSE06-D3": -0.58, "ωB97M-V": -0.55}], "agreement": {"margin": 0.05, "all methods": {"on_each_member's_sign": {"agree": 3, "disagree": 0}, "on_each_pair's_order": {"agree": 3, "disagree": 0}}, "rev-vdW-DF2 against r²SCAN+rVV10": {"on_each_member's_sign": {"agree": 3, "disagree": 0}, "on_each_pair's_order": {"agree": 3, "disagree": 0}, "mean_difference": 0.00333, "mean_absolute_difference_as_percent_of_the_mean_size": 1.0, "mean_absolute_difference_in_changes_between_members_as_percent_of_their_mean_size": 3.2}, "RPBE-D3 against r²SCAN+rVV10": {"on_each_member's_sign": {"agree": 3, "disagree": 0}, "on_each_pair's_order": {"agree": 3, "disagree": 0}, "mean_difference": 0.00667, "mean_absolute_difference_as_percent_of_the_mean_size": 1.9, "mean_absolute_difference_in_changes_between_members_as_percent_of_their_mean_size": 6.5}, "HSE06-D3 against r²SCAN+rVV10": {"on_each_member's_sign": {"agree": 3, "disagree": 0}, "on_each_pair's_order": {"agree": 3, "disagree": 0}, "mean_difference": -0.0633, "mean_absolute_difference_as_percent_of_the_mean_size": 18.3, "mean_absolute_difference_in_changes_between_members_as_percent_of_their_mean_size": 25.8}, "ωB97M-V against r²SCAN+rVV10": {"on_each_member's_sign": {"agree": 3, "disagree": 0}, "on_each_pair's_order": {"agree": 3, "disagree": 0}, "mean_difference": -0.04, "mean_absolute_difference_as_percent_of_the_mean_size": 11.5, "mean_absolute_difference_in_changes_between_members_as_percent_of_their_mean_size": 19.4}}}]}